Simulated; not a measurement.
{"formula": "ScZrGa4", "space_group": "Imm2", "property": "plasma frequency and Fermi velocity", "method": {"name": "r²SCAN", "program": "The DFT code and BoltzTraP2 26.3.1", "known_error": "In our tests on 28 metals, its plasma frequencies missed the measured ones by 13% in the median and were mostly too high, most of all in the magnets Fe and FeSn, at 1.7 and 2.6 times the measured."}, "notes": ["BoltzTraP2 interpolated the bands from 356 irreducible k-points. The sums over the Fermi surface are at 300 K, without spin–orbit coupling. The plasma frequency is Drude's, unscreened. All electrons are taken to have one mean free path λ, which isn't calculated. Correlations that make electrons heavier are left out."], "values": {"plasma_frequency_eV": 3.66, "rms_fermi_velocity_1e5_m_per_s": 4.93, "resistivity_times_mean_free_path_1e-16_ohm_m2": 19.6, "lowest_plasma_frequency_eV": 2.8, "highest_plasma_frequency_eV": 4.09, "resistivity_times_mean_free_path_along_best_axis_1e-16_ohm_m2": 16.4, "resistivity_times_mean_free_path_along_worst_axis_1e-16_ohm_m2": 31.4}, "structure": {"cell": {"a": 4.013, "b": 6.618, "c": 7.917}, "sites": [["Sc", "2a", 0, 0, 0], ["Zr", "2b", 0, 0.5, 0.1352], ["Ga", "4d", 0, 0.2045, 0.4146], ["Ga", "4d", 0, 0.3018, 0.7266]], "relaxed_in": "r²SCAN", "starting_structure": "a guess, made by putting other elements into another crystal's structure, and relaxing or resizing it with learned potentials"}, "ground_state": {"method": "r²SCAN", "program": "dft", "energy_above_hull_meV_per_atom": 1, "magnetic_order": "none"}, "notes_on_the_results": {"notes": ["The plasma frequency is 4.09 eV along c, 3.95 along b and 2.80 along a, with a root mean square of 3.66. On their own k-mesh, these sums have 0.37 states per eV and atom at the Fermi level.", "The resistivity times λ is 16.4 × 10⁻¹⁶ Ω m² along c, 16.6 along b and 31.4 along a, with a harmonic mean of 19.6."]}, "run_times": {"this_property": ["r²SCAN single point with band energies (6 atoms, 500 k-points, bands at 120 k-points): 19 s on 4 vCPUs (AMD EPYC).", "r²SCAN single point with band energies, 2 runs (6 atoms, 500 k-points): 9 s (bands at 356 k-points) and 16 s (bands at 320 k-points) on 16 vCPUs (AMD EPYC).", "BoltzTraP2, band interpolation and Boltzmann transport, 2 runs (6 atoms): 4 s (4 bands, 120 irreducible k-points) and 4 s (5 bands, 356 irreducible k-points) on 4 vCPUs (Intel Xeon).", "Together these used 8.5 vCPU-minutes."]}}